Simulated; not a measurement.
{"formula": "Rb2CePd3S6", "space_group": "Fmmm", "property": "orbital make-up of the electronic states", "method": {"name": "r²SCAN+rVV10, with Löwdin's projections of the states", "program": "our DFT code", "known_error": "In our tests on 61 crystals, our DFT code and VASP agreed within 0.05 eV on a centre and 1 point on a share nine times in ten, but another choice of orbitals often changes a share by 10 to 60% of itself, and typically moves a centre by 0.1 eV, or by 0.3 for an early metal's d and 0.7 for a metal's p."}, "notes": ["Our DFT code projects the states on free atoms' orbitals, made orthogonal by Löwdin's method, and our own script averages over energy, so counts and shares are approximate.", "A shell's centre is the mean energy of the middle 80% of its filled states, over all its element's atoms, and its marks are the means around their 10% and 90% points. Its count includes its share of the bonds, so a formally empty shell has one too.", "Energies are from the valence-band top, and states are counted down to −12 eV, or −17 for Rb 4p, Ce 5d and S 3p. A shell may have gaps between its marks, so its centre is a mean and needn't be a level. Weight in a distant band can pull a mark far out, and the centre too.", "The shares of the highest filled and the lowest empty state are means over any states that are degenerate with them. Those within 0.3 eV can differ, since a flatter band nearby can outweigh that state.", "The rest of the states lies in shells that aren't named, such as most elements' outer s, or in no orbital, as between the atoms. Most metals' empty p shells aren't projected on, so their neighbours' counts and shares take in part of that weight.", "The d shell of Ce is wide enough to take in part of the neighbours' states, so its weight in the filled states can be too high.", "These states are calculated without spin–orbit coupling, which would split Ce 4f and Rb 4p.", "The remaining notes are on the crystal's structure and ground state.", "r²SCAN leaves the 4f electron of trivalent Ce at the Fermi level, which can make an insulator a metal. A partly filled 4f shell has several states in r²SCAN, and a calculation can end in one that is up to 0.1 eV per atom above the lowest."], "caution": "The crystal's structure or ground state is in some doubt; see the notes after the results.", "structure": {"cell": {"a": 9.781, "b": 14.294, "c": 16.963}, "sites": [["Rb", "8f", 0.25, 0.25, 0.25], ["Rb", "8h", 0, 0.2037, 0], ["Ce", "8i", 0, 0, 0.3313], ["Pd", "8g", 0.3241, 0, 0], ["Pd", "16n", 0.1606, 0, 0.1558], ["S", "16m", 0, 0.1118, 0.1972], ["S", "32p", 0.1933, 0.1128, 0.4005]], "relaxed_in": "r²SCAN+rVV10", "starting_structure": "a guess, made by putting other elements into another crystal's structure, and relaxing or resizing it with learned potentials"}, "values": {"filled_shells": {"Rb 4p": {"electrons_per_atom": 6.0, "centre_eV": -10.3, "lower_mark_eV": -10.5, "upper_mark_eV": -10.1}, "Ce 5d": {"electrons_per_atom": 2.2, "centre_eV": null, "lower_mark_eV": null, "upper_mark_eV": -0.8}, "Ce 4f": {"electrons_per_atom": 1.0, "centre_eV": -0.84, "lower_mark_eV": -2.6, "upper_mark_eV": -0.1}, "Pd 4d": {"electrons_per_atom": 8.8, "centre_eV": -2.55, "lower_mark_eV": -4.6, "upper_mark_eV": -0.6}, "S 3p": {"electrons_per_atom": 4.6, "centre_eV": -2.42, "lower_mark_eV": -4.6, "upper_mark_eV": -0.5}}, "shares_within_0.3_eV_of_the_valence_band_top_percent": {"S 3p": 50, "Pd 4d": 33, "Ce 4f": 12, "Ce 5d": 2, "the rest": 3}, "shares_within_0.3_eV_of_the_conduction_band_bottom_percent": {"Ce 4f": 90, "S 3p": 5, "Pd 4d": 3, "Ce 5d": 1, "the rest": 1}, "shares_of_the_highest_filled_state_percent": {"S 3p": 55, "Pd 4d": 22, "Ce 4f": 18, "Ce 5d": 2, "the rest": 2}, "shares_of_the_lowest_empty_state_percent": {"Ce 4f": 94, "Pd 4d": 1, "Ce 5d": 1, "the rest": 3}}, "ground_state": {"method": "r²SCAN+rVV10", "program": "our DFT code", "energy_above_hull_meV_per_atom": 0, "magnetic_order": "none"}, "notes_on_the_results": {"notes": ["Part of Ce 5d lies far down, among the s bands, which pull its lower mark down to −12.0 eV, and can pull its centre too, which comes out at −3.47 eV, so neither is given as a value.", "The highest energy at which Rb 4p holds most of the states is −10.02 eV, and the next band begins 4.50 eV above that.", "The remaining notes are on the crystal's structure and ground state.", "At its size, the gap in r²SCAN+rVV10 is typically 20 to 40% too narrow, by our tests, and can be under half the real one.", "Its Ce comes out tetravalent, with no moment, which is doubtful in a compound without N, O, F or Cl: in our tests Ce was trivalent in all 30 such compounds that had a gap and a measured structure, though most of their formulas ask for that. So the real crystal, if it exists, may have moments on Ce, and then a narrower gap or none, whatever the method's usual error."]}, "run_times": {"this_property": ["Our DFT code, r²SCAN+rVV10 single point with density of states (24 atoms, 4×4×4 k-mesh, 8×8×8 k-mesh for the density of states): 48 s on 16 vCPUs (AMD EPYC)."]}}